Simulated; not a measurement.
{"material": "P4/nmm PbClF(001) on F-43m SiC(110)", "family": "junctions of semiconductors and insulators", "design": {"substrate": "SiC", "film": "PbClF", "fit": 1}, "method": "One abrupt interface between two stoichiometric slabs in vacuum, at 0 K, with the film strained to the substrate. Indices are on the axes of each space group's standard setting. Each crystal was relaxed beforehand in r²SCAN+rVV10 in VASP. The learned potential PET-MAD ranked its faces and endings, and with D3 chose the arrangement, and but for magnetic metals and some other magnets set the film's thinning and inner displacements and each slab's far face, which DFT holds as they are. r²SCAN+rVV10 in our DFT code (PAW, 480 eV, dipole correction) relaxed up to 6 Å on each side of the interface, and the same atoms of each slab alone, for up to three pairs of endings. The values are those of the pair with the highest work of separation less the cost of its two cuts, which is the potential's less what the bare slabs gain in DFT. Band edges are those of the unstrained bulk crystals in HSE06, plus any spin–orbit shift, lined up by the atoms' potentials in each slab's middle, and followed to the interface along any field there. The spin–orbit shifts of PbClF are HSE06's own, on that build. They're how far the whole zone's edges move, against the mean potential, when the coupling is turned on.", "check_against_measurements": {"summary": "The valence offsets were compared with published measurements on 103 pairs, whatever face was measured, and the conduction offsets on 40, many of them derived from measured gaps. They were 0.91 and 0.93 eV off (root mean square). Half of the valence offsets were within 0.38 eV, but 19 missed by over 1 eV, and the worst by 3.9 eV. Sorted afterwards, those with a face that is said to be made neutral by a partly filled plane, or with a warning of a field, did no better than predicting no change, and those with a gap of over 6 eV were about 1.2 eV off. The work and the dipole are unchecked. About a fifth of the library was added after this comparison: most of its magnets, ordered alloys and semimetals, every crystal of over 24 atoms, and those with Pr, Nd or a noble gas.", "properties": {"valence offset": {"bar": "missed, with a mean error in a change of 0.92 eV, against a bar of 0.35 and 1.76 for predicting no change", "least_change_taken_as_resolved": "0.95 eV"}, "conduction offset": {"bar": "missed, with a mean error in a change of 0.70 eV, against a bar of 0.35 and 1.42 for predicting no change", "least_change_taken_as_resolved": "0.95 eV"}}}, "known_limit": "Our DFT code often warns that a k-mesh, which is shifted off Γ, lacks the crystal's symmetry. For 107 bulk crystals with that warning, the HSE06 gaps were within 0.1 eV of VASP's. Its effect on the slabs is untested.", "warnings": ["Nothing tests how far the two crystals would react in time, or whether this interface could be grown. Other faces, endings or oxygen contents can give very different values."], "caution": "Some of these results are doubtful; see the notes after them.", "substrate": {"formula": "SiC", "space_group": "F-43m", "lattice_lengths_A": [4.35, 4.35, 4.35], "face": "(110)", "cells_in_the_ending": 1, "outer_planes_before_relaxing": "SiC, SiC at 1.5 Å", "on_the_relaxed_bare_face": "each element's outermost atom lies at a depth of 0.0 Å for C and 0.2 Å for Si", "hse06_gap_eV": 2.22, "r2scan_rvv10_gap_without_spin_orbit_coupling_eV": 1.68, "spin_orbit_coupling_included": false, "bare_ionisation_energy_eV": 6.71, "bare_electron_affinity_eV": 4.49}, "film": {"formula": "PbClF", "space_group": "P4/nmm", "lattice_lengths_A": [4.088, 4.088, 7.194], "face": "(001)", "cells_in_the_ending": 1, "outer_planes_before_relaxing": "Cl, Pb at 1.0 Å, F₂ at 2.5 Å", "on_the_relaxed_bare_face": "each element's outermost atom lies at a depth of 0.0 Å for Cl, 1.1 Å for Pb and 2.6 Å for F", "note": "The lattice lengths are the unstrained crystal's, and the bare levels the strained film's.", "hse06_gap_eV": 4.19, "r2scan_rvv10_gap_without_spin_orbit_coupling_eV": 3.88, "spin_orbit_coupling_included": true, "bare_ionisation_energy_eV": 8.21, "bare_electron_affinity_eV": 4.02}, "fit": "5 cells of PbClF(001) on 6 of SiC(110), with [2-10] along [001], in 80.3 Å² and 234 atoms; the film is strained by +1.0% and −4.8% in the plane and +2.9% along its normal", "values": {"valence_offset_eV": -1.74, "conduction_offset_eV": 0.22, "work_of_separation_J_per_m2": 0.47, "shortest_distance_across_A": 2.22, "interface_dipole_eV": -0.24, "alignment": "straddling (type I), with the lower conduction edge in SiC and the higher valence edge in SiC"}, "standard_errors": {}, "definitions": {"valence_offset_eV": "The film's valence edge less the substrate's.", "conduction_offset_eV": "The film's conduction edge less the substrate's.", "work_of_separation_J_per_m2": "The energy to part the interface into two relaxed slabs, with the film still strained.", "shortest_distance_across_A": "The shortest distance between an atom of the substrate and one of the film.", "interface_dipole_eV": "How far joining raises the film's levels against the substrate's, from where a common vacuum level puts them."}, "search": ["the learned potential PET-MAD, with D3's dispersion, relaxed 32 placings, and has a work of separation of 0.63 J/m² for this one", "SiC ends, before relaxing and in one cell of its face, in SiC, SiC at 1.5 Å", "PbClF ends, before relaxing and in one cell of its face, in Cl, Pb at 1.0 Å, F₂ at 2.5 Å"], "other_endings": [], "bonding": "shortest distance across 2.22 Å (Cl–Si, the film's atom first); contacts within 1.17 times their covalent radii and 0.7 Å of both atoms' shortest: Cl–Si 5.0 per nm² at 2.22–2.25 Å, Pb–C 2.5 per nm² at 2.51–2.58 Å, Pb–Si 2.5 per nm² at 2.75–2.95 Å", "structure": {"cell_A": [[0.0, 8.701, 0.0], [-9.228, 0.0, 0.0], [0.0, 0.0, 53.76]], "symbols": "Si C Si C Si C Si C Si C Si C Si C Si C Si C Si C Si C Si C Si C Si C Si C Si C Si C Si C Si C Si C Si C Si C Si C Si C Si C Si C Si C Si C Si C Si C Si C Si C Si C Si C Si C Si C Si C Si C Si C Si C Si C Si C Si C Si C Si C Si C Si C Si C Si C Si C Si C Si C Si C Si C Si C Si C Si C Si C Si C Si C Si C Si C Si C Si C Si C Si C Si C Si C Si C Si C Si C Si C Cl Pb F F Pb Cl Cl Pb F F Pb Cl Cl Pb F F Pb Cl Cl Pb F F Pb Cl Cl Pb F F Pb Cl Cl Pb F F Pb Cl Cl Pb F F Pb Cl Cl Pb F F Pb Cl Cl Pb F F Pb Cl Cl Pb F F Pb Cl Cl Pb F F Pb Cl Cl Pb F F Pb Cl Cl Pb F F Pb Cl Cl Pb F F Pb Cl Cl Pb F F Pb Cl", "substrate_atoms": 144, "positions_from_the_learned_potential_A": [[-4.62, 1.95, 7.27], [-6.15, 1.13, 7.04], [-6.15, 0.0, 8.5], [-4.62, 3.29, 8.54], [-4.62, 2.17, 10.11], [-6.15, 1.08, 10.09], [-6.15, 0.0, 11.63], [-4.62, 3.27, 11.63], [-4.61, 2.18, 13.17], [-6.15, 1.09, 13.17], [-6.15, 0.0, 14.7], [-4.61, 3.26, 14.7], [-4.61, 2.18, 16.24], [-6.15, 1.09, 16.24], [-6.15, 0.0, 17.78], [-4.61, 3.26, 17.78], [-4.62, 2.18, 19.33], [-6.15, 1.08, 19.33], [-6.15, 8.7, 20.88], [-4.62, 3.24, 20.87], [-4.62, 2.17, 22.5], [-6.17, 1.08, 22.45], [-6.16, 8.52, 23.88], [-4.62, 3.31, 23.92], [-4.62, 6.3, 7.27], [-6.15, 5.48, 7.04], [-6.15, 4.35, 8.5], [-4.62, 7.64, 8.54], [-4.62, 6.52, 10.11], [-6.15, 5.43, 10.09], [-6.15, 4.35, 11.63], [-4.62, 7.62, 11.63], [-4.61, 6.53, 13.17], [-6.15, 5.44, 13.17], [-6.15, 4.35, 14.7], [-4.61, 7.61, 14.7], [-4.61, 6.53, 16.24], [-6.15, 5.44, 16.24], [-6.15, 4.35, 17.78], [-4.61, 7.61, 17.78], [-4.61, 6.53, 19.33], [-6.15, 5.44, 19.32], [-6.14, 4.35, 20.87], [-4.61, 7.61, 20.86], [-4.61, 6.53, 22.46], [-6.15, 5.46, 22.41], [-6.15, 4.22, 23.85], [-4.61, 7.64, 23.9], [-1.54, 1.95, 7.27], [-3.08, 1.13, 7.04], [-3.08, 0.0, 8.5], [-1.54, 3.29, 8.54], [-1.54, 2.17, 10.11], [-3.08, 1.08, 10.09], [-3.08, 0.0, 11.63], [-1.54, 3.27, 11.63], [-1.54, 2.18, 13.17], [-3.08, 1.09, 13.17], [-3.08, 0.0, 14.7], [-1.54, 3.26, 14.7], [-1.54, 2.18, 16.24], [-3.08, 1.09, 16.24], [-3.08, 0.0, 17.78], [-1.54, 3.26, 17.78], [-1.55, 2.18, 19.31], [-3.08, 1.08, 19.32], [-3.08, 0.0, 20.88], [-1.55, 3.26, 20.83], [-1.55, 2.21, 22.43], [-3.06, 1.09, 22.45], [-3.08, 8.57, 23.91], [-1.53, 3.32, 23.84], [-1.54, 6.3, 7.27], [-3.08, 5.48, 7.04], [-3.08, 4.35, 8.5], [-1.54, 7.64, 8.54], [-1.54, 6.52, 10.11], [-3.08, 5.43, 10.09], [-3.08, 4.35, 11.63], [-1.54, 7.62, 11.63], [-1.54, 6.53, 13.17], [-3.08, 5.44, 13.17], [-3.08, 4.35, 14.7], [-1.54, 7.61, 14.7], [-1.54, 6.53, 16.24], [-3.08, 5.44, 16.24], [-3.08, 4.35, 17.78], [-1.54, 7.61, 17.78], [-1.55, 6.52, 19.32], [-3.08, 5.43, 19.32], [-3.09, 4.34, 20.87], [-1.54, 7.62, 20.85], [-1.54, 6.5, 22.39], [-3.08, 5.45, 22.41], [-3.08, 4.2, 23.85], [-1.48, 7.64, 23.89], [-7.69, 1.95, 7.27], [-0.0, 1.13, 7.04], [-0.0, 0.0, 8.5], [-7.69, 3.29, 8.54], [-7.69, 2.17, 10.11], [-0.0, 1.08, 10.09], [-0.0, 0.0, 11.63], [-7.69, 3.27, 11.63], [-7.69, 2.18, 13.17], [0.0, 1.09, 13.17], [-9.23, 0.0, 14.7], [-7.69, 3.26, 14.7], [-7.69, 2.18, 16.24], [-9.23, 1.09, 16.24], [-9.23, 0.0, 17.78], [-7.69, 3.26, 17.78], [-7.68, 2.18, 19.32], [-9.23, 1.1, 19.29], [-0.0, 0.0, 20.79], [-7.68, 3.26, 20.83], [-7.67, 2.21, 22.43], [-9.23, 1.16, 22.31], [-0.01, 8.54, 23.52], [-7.68, 3.31, 23.85], [-7.69, 6.3, 7.27], [-0.0, 5.48, 7.04], [-0.0, 4.35, 8.5], [-7.69, 7.64, 8.54], [-7.69, 6.52, 10.11], [-0.0, 5.43, 10.09], [-0.0, 4.35, 11.63], [-7.69, 7.62, 11.63], [-7.69, 6.53, 13.17], [0.0, 5.44, 13.17], [-9.23, 4.35, 14.7], [-7.69, 7.61, 14.7], [-7.69, 6.53, 16.24], [-9.23, 5.44, 16.24], [-9.23, 4.35, 17.78], [-7.69, 7.61, 17.78], [-7.68, 6.52, 19.31], [-0.0, 5.44, 19.3], [-0.0, 4.33, 20.83], [-7.69, 7.62, 20.83], [-7.7, 6.49, 22.36], [-0.01, 5.44, 22.33], [-9.22, 4.22, 23.8], [-7.76, 7.61, 23.86], [-0.58, 0.42, 46.72], [-8.9, 3.04, 45.57], [-1.51, 2.17, 44.06], [-7.97, 1.3, 44.03], [-0.59, 0.43, 42.52], [-8.89, 3.04, 41.41], [-0.59, 0.43, 39.24], [-8.89, 3.04, 38.14], [-1.51, 2.17, 36.64], [-7.97, 1.3, 36.62], [-0.59, 0.43, 35.11], [-8.89, 3.04, 34.01], [-0.59, 0.43, 31.84], [-8.83, 3.07, 30.72], [-1.49, 1.96, 29.29], [-7.83, 1.28, 29.05], [-0.42, 0.3, 27.77], [-8.98, 3.09, 26.86], [-6.12, 2.16, 46.72], [-5.21, 4.78, 45.57], [-7.04, 3.91, 44.06], [-4.27, 3.04, 44.03], [-6.12, 2.17, 42.52], [-5.2, 4.78, 41.41], [-6.12, 2.17, 39.24], [-5.2, 4.78, 38.14], [-7.05, 3.91, 36.64], [-4.28, 3.04, 36.62], [-6.12, 2.17, 35.11], [-5.2, 4.78, 34.01], [-6.12, 2.17, 31.84], [-5.23, 4.81, 30.74], [-7.03, 3.96, 29.36], [-4.29, 3.04, 29.24], [-6.34, 2.94, 27.42], [-6.25, 5.38, 25.83], [-7.97, 5.64, 46.72], [-7.05, 8.26, 45.57], [-8.89, 7.39, 44.06], [-6.12, 6.52, 44.03], [-7.97, 5.65, 42.52], [-7.05, 8.26, 41.41], [-7.97, 5.65, 39.24], [-7.04, 8.26, 38.14], [-8.89, 7.39, 36.64], [-6.12, 6.52, 36.62], [-7.97, 5.65, 35.11], [-7.05, 8.26, 34.01], [-7.97, 5.65, 31.84], [-7.02, 8.25, 30.6], [-8.92, 7.44, 29.31], [-6.02, 6.58, 29.17], [-9.18, 6.4, 25.57], [-6.45, 0.51, 25.98], [-4.28, 7.38, 46.72], [-3.36, 1.3, 45.57], [-5.2, 0.43, 44.06], [-2.43, 8.26, 44.03], [-4.28, 7.39, 42.52], [-3.35, 1.3, 41.41], [-4.28, 7.39, 39.24], [-3.35, 1.3, 38.14], [-5.2, 0.43, 36.64], [-2.43, 8.26, 36.62], [-4.28, 7.39, 35.11], [-3.35, 1.3, 34.01], [-4.28, 7.39, 31.84], [-3.43, 1.29, 30.8], [-5.09, 0.43, 29.15], [-2.41, 8.15, 28.92], [-4.42, 7.45, 27.69], [-2.95, 0.92, 25.85], [-2.43, 3.9, 46.72], [-1.52, 6.52, 45.57], [-3.35, 5.65, 44.06], [-0.58, 4.78, 44.03], [-2.43, 3.91, 42.52], [-1.51, 6.52, 41.41], [-2.43, 3.91, 39.24], [-1.51, 6.52, 38.14], [-3.36, 5.65, 36.64], [-0.58, 4.78, 36.62], [-2.43, 3.91, 35.11], [-1.51, 6.52, 34.01], [-2.43, 3.91, 31.84], [-1.48, 6.54, 30.72], [-3.42, 5.63, 29.03], [-0.78, 4.74, 29.3], [-2.35, 3.74, 27.95], [-2.95, 5.47, 25.69]], "relaxed_positions_A": [[-4.62, 1.95, 7.27], [-6.15, 1.13, 7.04], [-6.15, 0.0, 8.5], [-4.62, 3.29, 8.54], [-4.62, 2.17, 10.11], [-6.15, 1.08, 10.09], [-6.15, 0.0, 11.63], [-4.62, 3.27, 11.63], [-4.61, 2.18, 13.17], [-6.15, 1.09, 13.17], [-6.15, 0.0, 14.7], [-4.61, 3.26, 14.7], [-4.61, 2.18, 16.24], [-6.15, 1.09, 16.24], [-6.15, 0.0, 17.78], [-4.61, 3.26, 17.78], [-4.62, 2.18, 19.33], [-6.15, 1.09, 19.33], [-6.15, 8.7, 20.88], [-4.62, 3.25, 20.88], [-4.62, 2.17, 22.49], [-6.17, 1.07, 22.47], [-6.18, 8.52, 23.9], [-4.63, 3.3, 23.92], [-4.62, 6.3, 7.27], [-6.15, 5.48, 7.04], [-6.15, 4.35, 8.5], [-4.62, 7.64, 8.54], [-4.62, 6.52, 10.11], [-6.15, 5.43, 10.09], [-6.15, 4.35, 11.63], [-4.62, 7.62, 11.63], [-4.61, 6.53, 13.17], [-6.15, 5.44, 13.17], [-6.15, 4.35, 14.7], [-4.61, 7.61, 14.7], [-4.61, 6.53, 16.24], [-6.15, 5.44, 16.24], [-6.15, 4.35, 17.78], [-4.61, 7.61, 17.78], [-4.62, 6.53, 19.33], [-6.15, 5.44, 19.33], [-6.15, 4.35, 20.88], [-4.62, 7.61, 20.86], [-4.61, 6.56, 22.45], [-6.15, 5.48, 22.44], [-6.14, 4.26, 23.88], [-4.61, 7.66, 23.91], [-1.54, 1.95, 7.27], [-3.08, 1.13, 7.04], [-3.08, 0.0, 8.5], [-1.54, 3.29, 8.54], [-1.54, 2.17, 10.11], [-3.08, 1.08, 10.09], [-3.08, 0.0, 11.63], [-1.54, 3.27, 11.63], [-1.54, 2.18, 13.17], [-3.08, 1.09, 13.17], [-3.08, 0.0, 14.7], [-1.54, 3.26, 14.7], [-1.54, 2.18, 16.24], [-3.08, 1.09, 16.24], [-3.08, 0.0, 17.78], [-1.54, 3.26, 17.78], [-1.55, 2.18, 19.32], [-3.08, 1.09, 19.33], [-3.09, 0.0, 20.88], [-1.55, 3.26, 20.85], [-1.57, 2.19, 22.42], [-3.07, 1.08, 22.45], [-3.07, 8.58, 23.92], [-1.55, 3.34, 23.83], [-1.54, 6.3, 7.27], [-3.08, 5.48, 7.04], [-3.08, 4.35, 8.5], [-1.54, 7.64, 8.54], [-1.54, 6.52, 10.11], [-3.08, 5.43, 10.09], [-3.08, 4.35, 11.63], [-1.54, 7.62, 11.63], [-1.54, 6.53, 13.17], [-3.08, 5.44, 13.17], [-3.08, 4.35, 14.7], [-1.54, 7.61, 14.7], [-1.54, 6.53, 16.24], [-3.08, 5.44, 16.24], [-3.08, 4.35, 17.78], [-1.54, 7.61, 17.78], [-1.55, 6.52, 19.32], [-3.08, 5.44, 19.32], [-3.09, 4.35, 20.87], [-1.54, 7.61, 20.85], [-1.55, 6.52, 22.41], [-3.09, 5.47, 22.42], [-3.1, 4.25, 23.85], [-1.48, 7.64, 23.93], [-7.69, 1.95, 7.27], [-0.0, 1.13, 7.04], [-0.0, 0.0, 8.5], [-7.69, 3.29, 8.54], [-7.69, 2.17, 10.11], [-0.0, 1.08, 10.09], [-0.0, 0.0, 11.63], [-7.69, 3.27, 11.63], [-7.69, 2.18, 13.17], [0.0, 1.09, 13.17], [-9.23, 0.0, 14.7], [-7.69, 3.26, 14.7], [-7.69, 2.18, 16.24], [-9.23, 1.09, 16.24], [-9.23, 0.0, 17.78], [-7.69, 3.26, 17.78], [-7.68, 2.18, 19.32], [-9.23, 1.1, 19.3], [-0.0, -0.0, 20.8], [-7.68, 3.26, 20.85], [-7.67, 2.18, 22.42], [-9.23, 1.16, 22.33], [-0.01, 8.56, 23.56], [-7.68, 3.36, 23.8], [-7.69, 6.3, 7.27], [-0.0, 5.48, 7.04], [-0.0, 4.35, 8.5], [-7.69, 7.64, 8.54], [-7.69, 6.52, 10.11], [-0.0, 5.43, 10.09], [-0.0, 4.35, 11.63], [-7.69, 7.62, 11.63], [-7.69, 6.53, 13.17], [0.0, 5.44, 13.17], [-9.23, 4.35, 14.7], [-7.69, 7.61, 14.7], [-7.69, 6.53, 16.24], [-9.23, 5.44, 16.24], [-9.23, 4.35, 17.78], [-7.69, 7.61, 17.78], [-7.69, 6.52, 19.31], [-0.0, 5.44, 19.32], [-0.01, 4.33, 20.85], [-7.69, 7.61, 20.84], [-7.7, 6.51, 22.38], [-0.01, 5.45, 22.36], [-9.24, 4.25, 23.88], [-7.77, 7.61, 23.89], [-0.5, 0.44, 46.72], [-8.82, 3.06, 45.57], [-1.42, 2.19, 44.05], [-7.88, 1.32, 44.02], [-0.5, 0.45, 42.51], [-8.81, 3.06, 41.41], [-0.5, 0.45, 39.23], [-8.81, 3.06, 38.13], [-1.43, 2.19, 36.63], [-7.88, 1.32, 36.61], [-0.5, 0.45, 35.1], [-8.81, 3.06, 34.01], [-0.5, 0.45, 31.83], [-8.76, 3.1, 30.74], [-1.4, 1.98, 29.29], [-7.74, 1.29, 29.05], [-0.38, 0.32, 27.78], [-8.86, 2.98, 26.84], [-6.04, 2.18, 46.72], [-5.13, 4.8, 45.57], [-6.96, 3.93, 44.05], [-4.19, 3.06, 44.02], [-6.04, 2.19, 42.51], [-5.12, 4.8, 41.41], [-6.04, 2.19, 39.23], [-5.12, 4.8, 38.13], [-6.96, 3.93, 36.63], [-4.19, 3.06, 36.61], [-6.04, 2.19, 35.1], [-5.12, 4.8, 34.01], [-6.04, 2.19, 31.83], [-5.14, 4.84, 30.76], [-6.96, 3.99, 29.39], [-4.17, 3.08, 29.24], [-6.2, 2.78, 27.62], [-6.26, 5.29, 25.88], [-7.88, 5.66, 46.72], [-6.97, 8.28, 45.57], [-8.81, 7.41, 44.05], [-6.04, 6.54, 44.02], [-7.89, 5.67, 42.51], [-6.96, 8.28, 41.41], [-7.89, 5.67, 39.23], [-6.96, 8.28, 38.13], [-8.81, 7.41, 36.63], [-6.04, 6.54, 36.61], [-7.89, 5.67, 35.1], [-6.96, 8.28, 34.01], [-7.89, 5.67, 31.83], [-6.96, 8.26, 30.63], [-8.85, 7.47, 29.32], [-5.93, 6.6, 29.2], [-9.18, 6.41, 25.59], [-6.47, 0.45, 26.03], [-4.19, 7.4, 46.72], [-3.28, 1.32, 45.57], [-5.11, 0.45, 44.05], [-2.35, 8.28, 44.02], [-4.19, 7.41, 42.51], [-3.27, 1.32, 41.41], [-4.19, 7.41, 39.23], [-3.27, 1.32, 38.13], [-5.12, 0.45, 36.63], [-2.35, 8.28, 36.61], [-4.19, 7.41, 35.1], [-3.27, 1.32, 34.01], [-4.19, 7.41, 31.83], [-3.33, 1.3, 30.77], [-5.05, 0.5, 29.1], [-2.39, 8.2, 28.98], [-4.36, 7.45, 27.71], [-2.94, 0.94, 25.9], [-2.35, 3.92, 46.72], [-1.43, 6.54, 45.57], [-3.27, 5.67, 44.05], [-0.5, 4.8, 44.02], [-2.35, 3.93, 42.51], [-1.42, 6.54, 41.41], [-2.35, 3.93, 39.23], [-1.42, 6.54, 38.13], [-3.27, 5.67, 36.63], [-0.5, 4.8, 36.61], [-2.35, 3.93, 35.1], [-1.42, 6.54, 34.01], [-2.35, 3.93, 31.83], [-1.41, 6.55, 30.7], [-3.3, 5.65, 29.03], [-0.67, 4.75, 29.29], [-2.22, 3.76, 27.92], [-3.0, 5.46, 25.71]], "largest_force_eV_per_A": 0.053}, "notes_on_the_results": {"warnings": ["The joined cell has next to no gap in r²SCAN, so the offsets depend on how the states there are filled.", "The joined cell has rearranged, moving an atom of Pb in PbClF by 2.6 Å, and another search could end elsewhere.", "The crystals have begun to react or mix, and the values include that. These atoms have lost at least half of their shortest bonds to their own crystal, and are bonded to the other: 1 Pb of PbClF (from F to C).", "The comparison with measurements had no search of the whole zone, and took every spin–orbit shift from r²SCAN, so it doesn't test how the edges of PbClF are found here."]}, "run_times": ["structure search with the learned potential PET-MAD and D3 (234 atoms): 591 s on 16 vCPUs (AMD EPYC).", "r²SCAN+rVV10 potentials and edges of a bulk crystal in our DFT code, 2 runs (2 to 6 atoms): 6 s each on 16 vCPUs (AMD EPYC, Intel Xeon).", "HSE06 band edges of a bulk crystal in our DFT code, 2 runs (2 to 6 atoms): 7 to 8 s each on 16 vCPUs (AMD EPYC, Intel Xeon).", "r²SCAN+rVV10 relaxation of a slab in our DFT code, 3 runs (90 to 234 atoms): 67 to 1,194 s each on 16 vCPUs (AMD EPYC, Intel Xeon).", "r²SCAN+rVV10 single point of a slab in our DFT code, 3 runs (90 to 234 atoms): 62 to 327 s each on 16 vCPUs (Intel Xeon).", "HSE06 band edges of SiC, at listed points and over the zone, in our DFT code (2 atoms): 7 s on 16 vCPUs (Intel Xeon).", "HSE06 band edges of PbClF, at listed points and over the zone, in our DFT code (6 atoms): 9 s on 16 vCPUs (AMD EPYC).", "HSE06 band edges of PbClF over the zone, without and with spin–orbit coupling, each started from r²SCAN, in our DFT code (6 atoms): 44 s on 16 vCPUs (Intel Xeon)."]}